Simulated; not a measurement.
{"property": "wetting of a surface by a metal: the energies of its first pseudomorphic layers", "metal": "Mo", "substrate": "Rh(111)", "series": ["Whole layers on Rh(111), by the metal", "Whole layers of Mo, by the substrate"], "slab": "The slab was cut from the bulk crystal, and its lowest 2 atoms are held. Its cell has 8 atoms.", "method": "Plane-wave PAW DFT, with a dipole correction, a 18×18 k-mesh and 0.15 eV of Gaussian smearing, from which the energies are extrapolated to none. r²SCAN+rVV10 (cutoff 450 eV) chose the structures. PBEsol (420 eV), rev-vdW-DF2 (420 eV) and RPBE (420 eV) relaxed those again wherever they give a value, with no wider search. Each of these has its own lattice constant. In the DFT code each final energy had a search for lower electronic states with collinear spins, which doesn't try every magnetic order. There is no spin–orbit, zero-point or thermal term, and no vibrations were calculated. The free atom is in each method's lowest state, which needn't be the real atom's.", "search": "Each layer has one atom in the face's smallest cell. It was relaxed from each deep hollow of the best stack so far. Each method then relaxed the best again from a shifted start with no symmetry, while the other places may be saddles. The buried layer began as the first, with its atom and the substrate's top one swapped. The face's smallest cell allows nothing with a longer period, such as a slightly denser or looser layer, a dislocation, a ripple, or an alloy or antiferromagnetic order within a layer, any of which could lie lower. The clean face is unreconstructed too, which favours wetting where the real one reconstructs.", "definitions": "A layer's energy is the best stack's with it less the best without it, for each atom, over the unstrained bulk metal. If the first is negative, a whole layer is lower than large islands on this bare surface, so the metal wets it in equilibrium. If it's positive, this pseudomorphic layer alone doesn't wet.", "known_errors": "This method missed our own mark against measurements. In r²SCAN+rVV10 the first layer's sign gave the observed growth in 29 of 35 pairs, and wrongly said 'wets' in 1 and 'does not wet' in 5, while guessing that metals alone are wetted gets 29. Most of the latter misses are cobalt's. Real growth needn't be in equilibrium, and no nitride or carbide was among those pairs. On twelve of their own faces, metals' layers, which should be zero, were within 0.04 eV of it (about 1% of their cohesive energies). The smallest cell can hold a layer that isn't stable. Growing a stack layer by layer can miss a lower one. ", "doubts": ["Some of these results are doubtful; see the notes after them."], "layers'_energies_over_the_bulk_metal_eV": {"layer 1": {"r²SCAN+rVV10": 0.21, "PBEsol": 0.17, "rev-vdW-DF2": 0.17, "RPBE": 0.23}, "layer 2": {"r²SCAN+rVV10": 0.38, "PBEsol": 0.33, "rev-vdW-DF2": 0.31, "RPBE": 0.31}, "layer 3": {"r²SCAN+rVV10": 0.44, "PBEsol": 0.42, "rev-vdW-DF2": 0.38, "RPBE": 0.36}}, "agreement_on_the_sign": {"layer 1": "all 4 methods agree", "layer 2": "all 4 methods agree", "layer 3": "all 4 methods agree"}, "first_layer's_change_of_the_surface_energy_J_per_m2": {"r²SCAN+rVV10": 0.53, "PBEsol": 0.43, "rev-vdW-DF2": 0.44, "RPBE": 0.57}, "first_layer's_binding_against_free_atoms_eV": {"r²SCAN+rVV10": 5.78, "PBEsol": 6.95, "rev-vdW-DF2": 6.59, "RPBE": 5.42}, "first_layer_buried_under_the_substrate's_top_layer_over_lying_on_it_eV": {"r²SCAN+rVV10": -0.83, "PBEsol": -0.81, "rev-vdW-DF2": -0.82, "RPBE": -0.87}, "free_atom's_unpaired_electrons": {"r²SCAN+rVV10": 6.0, "PBEsol": 6.0, "rev-vdW-DF2": 6.0, "RPBE": 6.0}, "bulk_metal_cohesive_energy_eV": {"r²SCAN+rVV10": 5.99, "PBEsol": 7.12, "rev-vdW-DF2": 6.76, "RPBE": 5.65}, "in_r²SCAN+rVV10": {"surface_cell_ang": [[2.679, 0.0], [1.339, 2.32]], "bulk_metal": "bcc, with a = 3.143 Å", "principal_strains_of_the_layers_percent": {"against its own bcc (110)": [4.4, -14.8], "against fcc (111) at the same volume per atom": [-4.3, -4.3]}, "clean_slab": {"work_function_eV": 5.24}, "with 1 layer": {"neighbours_beneath_from_the_first_layer_up": ["3 Rh at 2.63 Å, and straight above Rh at a depth of 4.39 Å"], "top_layer's_other_places_over_this_one_eV": {"3 Rh at 2.65 Å, and straight above Rh at a depth of 6.60 Å": 0.06}, "bader_charges_from_the_first_layer_up_e": [0.28], "Hirshfeld_moments_from_the_first_layer_up_muB": [0.0], "top_layer's_d_band_centre_within_-10_to_8_eV_of_the_Fermi_level_eV": -0.15, "work_function_eV": 5.45, "atoms_ang": ["Rh 1.339 0.773 2.000", "Rh 2.679 1.547 4.187", "Rh 0.000 0.000 6.352", "Rh 1.340 0.773 8.552", "Rh 2.680 1.546 10.740", "Rh 0.001 -0.001 12.922", "Rh 1.340 0.773 15.103", "Rh 2.680 1.546 17.358", "Mo 5.359 3.092 19.490"]}, "with 2 layers": {"neighbours_beneath_from_the_first_layer_up": ["3 Rh at 2.66 Å, and straight above Rh at a depth of 4.40 Å", "2 Mo at 2.89 Å and 1 Mo at 2.90 Å, and straight above Rh at a depth of 4.61 Å"], "top_layer's_other_places_over_this_one_eV": {"1 Mo at 2.71 Å, 1 Mo at 2.92 Å and 1 Mo at 3.07 Å": 0.03}, "bader_charges_from_the_first_layer_up_e": [0.34, -0.05], "Hirshfeld_moments_from_the_first_layer_up_muB": [0.0, 0.0], "top_layer's_d_band_centre_within_-10_to_8_eV_of_the_Fermi_level_eV": -0.03, "work_function_eV": 5.35, "atoms_ang": ["Rh 1.339 0.773 2.000", "Rh 2.679 1.547 4.187", "Rh 0.000 0.001 6.355", "Rh 1.339 0.775 8.552", "Rh 2.678 1.549 10.741", "Rh 0.000 0.004 12.921", "Rh 1.340 0.777 15.111", "Rh 2.681 1.550 17.345", "Mo 5.360 3.097 19.510", "Mo 6.698 3.870 21.957"]}, "with 3 layers": {"neighbours_beneath_from_the_first_layer_up": ["1 Rh at 2.65 Å, 1 Rh at 2.66 Å and 1 Rh at 2.67 Å, and straight above Rh at a depth of 4.40 Å", "1 Mo at 2.78 Å, 1 Mo at 2.88 Å and 1 Mo at 3.17 Å", "1 Mo at 2.63 Å and 1 Mo at 2.89 Å"], "bader_charges_from_the_first_layer_up_e": [0.3, 0.05, -0.05], "Hirshfeld_moments_from_the_first_layer_up_muB": [0.0, 0.0, 0.0], "top_layer's_d_band_centre_within_-10_to_8_eV_of_the_Fermi_level_eV": -0.01, "work_function_eV": 5.35, "atoms_ang": ["Rh 1.339 0.773 2.000", "Rh 2.679 1.547 4.187", "Rh 0.000 0.000 6.354", "Rh 1.339 0.773 8.552", "Rh 2.679 1.548 10.740", "Rh 0.000 0.000 12.919", "Rh 1.338 0.772 15.107", "Rh 2.683 1.558 17.347", "Mo 5.373 3.126 19.512", "Mo 6.606 3.466 21.980", "Mo 8.967 4.520 24.365"]}, "with the buried layer": {"top_atoms_ang": ["Rh 0.000 0.000 12.912", "Rh 1.339 0.773 15.181", "Mo 2.678 1.547 17.380", "Rh 5.357 3.093 19.486"]}}, "notes_on_the_results": {"doubts": ["The clean slab is magnetic in r²SCAN+rVV10, which may be an artefact, and the energies there include whatever of that magnetism the metal quenches."]}, "run_times": ["r²SCAN+rVV10 relaxation of a bulk metal in the DFT code, 2 runs (1 atoms): 9 s each on 8 vCPUs (AMD EPYC).", "r²SCAN+rVV10 relaxation of a clean slab (8 atoms): 145 s on 16 vCPUs (AMD EPYC).", "r²SCAN+rVV10 relaxation of whole layers, with the search for lower states, in the DFT code, 8 runs (9 to 11 atoms): 297 to 715 s each on 8 vCPUs (AMD EPYC).", "r²SCAN+rVV10 relaxation of whole layers from a shifted start, with no symmetry, in the DFT code, 4 runs (9 to 11 atoms): 141 to 220 s each on 8 vCPUs (AMD EPYC).", "PBEsol relaxation of a bulk metal in the DFT code, 2 runs (1 atoms): 7 to 8 s each on 8 vCPUs (AMD EPYC).", "PBEsol relaxation of a clean slab (8 atoms): 5 s on 16 vCPUs (AMD EPYC).", "PBEsol relaxation of whole layers, with the search for lower states, in the DFT code, 4 runs (9 to 11 atoms): 95 to 217 s each on 8 vCPUs (AMD EPYC).", "PBEsol relaxation of whole layers from a shifted start, with no symmetry, in the DFT code, 4 runs (9 to 11 atoms): 30 to 83 s each on 8 vCPUs (AMD EPYC).", "rev-vdW-DF2 relaxation of a bulk metal in the DFT code, 2 runs (1 atoms): 7 to 8 s each on 8 vCPUs (AMD EPYC).", "rev-vdW-DF2 relaxation of a clean slab (8 atoms): 6 s on 16 vCPUs (AMD EPYC).", "rev-vdW-DF2 relaxation of whole layers, with the search for lower states, in the DFT code, 4 runs (9 to 11 atoms): 122 to 201 s each on 8 vCPUs (AMD EPYC).", "rev-vdW-DF2 relaxation of whole layers from a shifted start, with no symmetry, in the DFT code, 4 runs (9 to 11 atoms): 39 to 55 s each on 8 vCPUs (AMD EPYC).", "RPBE relaxation of a bulk metal in the DFT code, 2 runs (1 atoms): 7 to 8 s each on 8 vCPUs (AMD EPYC).", "RPBE relaxation of a clean slab (8 atoms): 5 s on 16 vCPUs (AMD EPYC).", "RPBE relaxation of whole layers, with the search for lower states, in the DFT code, 4 runs (9 to 11 atoms): 110 to 186 s each on 8 vCPUs (AMD EPYC).", "RPBE relaxation of whole layers from a shifted start, with no symmetry, in the DFT code, 4 runs (9 to 11 atoms): 37 to 74 s each on 8 vCPUs (AMD EPYC).", "r²SCAN+rVV10 single point of a clean slab, with the search for lower states, in the DFT code (8 atoms): 157 s on 16 vCPUs (AMD EPYC).", "r²SCAN+rVV10 states of a free atom in the DFT code (1 atoms): 25 s on 8 vCPUs (AMD EPYC).", "PBEsol single point of a clean slab, with the search for lower states, in the DFT code (8 atoms): 37 s on 16 vCPUs (AMD EPYC).", "PBEsol states of a free atom in the DFT code (1 atoms): 10 s on 8 vCPUs (AMD EPYC).", "rev-vdW-DF2 single point of a clean slab, with the search for lower states, in the DFT code (8 atoms): 48 s on 16 vCPUs (AMD EPYC).", "rev-vdW-DF2 states of a free atom in the DFT code (1 atoms): 18 s on 8 vCPUs (AMD EPYC).", "RPBE single point of a clean slab, with the search for lower states, in the DFT code (8 atoms): 50 s on 16 vCPUs (AMD EPYC).", "RPBE states of a free atom in the DFT code (1 atoms): 9 s on 8 vCPUs (AMD EPYC)."]}